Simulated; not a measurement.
{"reaction": "Ga(CH3)3 + AlCl3 → Ga(CH3)2Cl + Al(CH3)Cl2", "what": "Exchange of ligands in the gas: CH3 on Ga changes places with Cl on the Al of AlCl3.", "about": "One reaction of two uncharged molecules in the gas. The first is a precursor for atomic layer or chemical vapour deposition, a fragment of one or the product of its earlier exchanges, and the other a co-reactant, etchant, by-product or radical that it may meet. Such reactions run where doses overlap, and are only analogues of those on a surface. The reaction was listed by rule, so the same pair may react faster in another way, and its molecules may never have been made. Each is taken as a monomer, though some, such as BH3 and many of Al's, dimerise. Formulas show which atoms are joined, and no multiple bonds.", "method": {"program": "PySCF 2.15.1, in Gaussian basis sets with density fitting. Elements beyond Kr have scalar-relativistic core potentials, and lighter ones no relativity.", "search": "The learned potential OrbMol-v2 searched each molecule's shapes, conformers and spins. It sought the path from random guesses with the bonds half made, and by drawing the free molecules together, and followed each saddle down on both sides. Isomers of one complex are taken to interconvert freely.", "structures": "The lowest few forms of each molecule and the lowest path's saddles were relaxed in ωB97X-D3(BJ), in def2-TZVP with def2-SVP on C and H. So were that path's intermediates, and the reactants' complex and the deepest one where the potential binds them by over 34 kJ/mol, in one whole spin. That functional also gave the harmonic vibrations (by finite differences), the dipoles, the Mayer bond orders and the Hirshfeld charges, whose free atoms are spherical, spin-restricted Hartree–Fock ones.", "energies": "Single points on those structures in def2-TZVPD, with no counterpoise correction. ωB97M-V is the main method, and each molecule has the spin that is lowest in it. Open shells are unrestricted, and so is a singlet saddle, pair's complex or molecule with a partly filled d shell, where ωB97X-D3(BJ) finds that lower. Those states were tested for stability only in that functional, from which the others start. The d⁰ molecules of Cr, Ru and Os were tested too, unless a doubt says otherwise, but are taken as open shells only where all four functionals prefer that by 8 kJ/mol or more, since exact exchange favours it. Other singlet molecules are restricted and untested. r²SCAN has no exact exchange, and usually puts barriers too low. Spin–orbit coupling is left out, but for the levels of free O, OH and halogen atoms, which are from separate first-order PBE0 runs in our DFT code.", "CCSD(T)": "On restricted Hartree–Fock orbitals with a frozen core, in def2-TZVPP, plus MP2's change on going to def2-QZVPP. It isn't extrapolated to a complete basis. Transition metals' outer s and p shells, and the d shells of Ga to Br and In to I, are correlated in these valence bases with no counterpoise correction, which overbinds their saddles and complexes (by up to 26 kJ/mol, or 39%, in a few tests in MP2).", "thermal_terms": "Ideal gases at 1 bar, of rigid rotors with unscaled harmonic vibrations, each in one conformer. The entropy of modes under about 100 cm⁻¹ is damped by Grimme's formula. All the methods share these terms.", "rates": "Transition-state theory from the free reactants over each saddle, with Eckart's tunnelling. That is in series with their meeting, as hard spheres 5 Å across, and with the products' parting, by detailed balance with such a meeting (or for a single product, with its falling apart at kT/h). They're forward rates, in the limit of high pressure, with any complex in a steady state. An error of 10 kJ/mol changes one eightfold at 300 °C. The shared entropies' error can be tenfold too, and isn't in the spread."}, "known_errors": ["Against measurements on small molecules, ωB97M-V missed three of our five marks. Its reaction enthalpies are off by 7 kJ/mol on average (8%) in 27 cases with no transition metal, which passed, and by 20 (24%) in 14 with one, which missed. Its 16 rates of abstraction are off threefold on average, which passed. Its 12 other rates are off twentyfold, and their changes between like cases by 106%, which missed. The worst are its only two of transition metals: Ti(NMe2)4 with NH3 is ten million times too slow, for no known reason, and Fe(CO)4 with H2, which changes spin, 20,000 times too fast. Its 20 activation energies are off by 7 kJ/mol (42%), which missed. In that order CCSD(T), which lacks that Ti case, is off by 6%, 16%, elevenfold, eightfold and 21%. Four more cases have no calculated rate. Nearly all the rates are of silanes and germanes, and none is of Mo, W, Ru, Rh or Ir, nor of an exchange between centres, a silylation, an addition to an oxo or a transfer of O.", "In 47 random cases with a rate, most of them small, a separate search from other random starts gave one over ten times higher in 1 (2%), by 300,000 times, and over ten times lower in 2.", "DFT refines only the potential's lowest saddle for a stage, unless that fails. "], "molecules": {"Ga(CH3)3": {"spin": "singlet", "reacting_bonds": ["Ga–C 1.97 Å, order 1.03"], "charges_e": ["Ga +0.52"], "dipole_D": 0.0, "symmetry_number": 6}, "AlCl3": {"spin": "singlet", "reacting_bonds": ["Al–Cl 2.07 Å, order 1.27"], "charges_e": ["Al +0.54"], "dipole_D": 0.0, "symmetry_number": 6}, "Ga(CH3)2Cl": {"spin": "singlet", "reacting_bonds": ["Ga–Cl 2.17 Å, order 1.04"], "charges_e": ["Ga +0.53"], "dipole_D": 2.94, "symmetry_number": 2}, "Al(CH3)Cl2": {"spin": "singlet", "reacting_bonds": ["Al–C 1.93 Å, order 1.13"], "charges_e": ["Al +0.56"], "dipole_D": 2.13, "symmetry_number": 2}}, "reaction_enthalpy_at_298_K_kJ_mol": {"ωB97M-V": -13.9, "PW6B95-D3(BJ)": -15.8, "PBE0-D3(BJ)": -16.0, "r²SCAN-D4": -14.2, "CCSD(T)": -7.1, "range": "8.9 kJ/mol, 66% of their mean size", "signs": "agree"}, "of_which_zero_point_kJ_mol": 1.2, "reaction_entropy_at_298_K_J_mol_K": 17.2, "ωB97M-V_reaction_free_energy_at_1_bar_kJ_mol": {"100 °C": -20.3, "200 °C": -22.0, "300 °C": -23.8, "400 °C": -25.5}, "paths": [{"whole_spin": "singlet", "tries": 64, "path": "The lowest found. A lower one may exist.", "stages": [{"no_barrier": "On the potential the free reactants can fall together into an intermediate with both the old and the new bonds with no barrier. ωB97X-D3(BJ) single points at 25 places on that approach, from +2 to -133 kJ/mol over those molecules in their lowest spins, show none over 4 kJ/mol, though one between two of them wouldn't show, and that functional and basis tend to bind more than ωB97M-V does."}, {"no_barrier": "On the potential the free products can fall together into an intermediate with both the old and the new bonds with no barrier. ωB97X-D3(BJ) single points at 21 places on that approach, from +2 to -117 kJ/mol over those molecules in their lowest spins, show none over 4 kJ/mol, though one between two of them wouldn't show, and that functional and basis tend to bind more than ωB97M-V does."}], "lowest_complexes_found": [{"what": "the products' complex", "enthalpy_over_the_free_reactants_at_298_K_kJ_mol": {"ωB97M-V": -138.8, "PW6B95-D3(BJ)": -141.1, "PBE0-D3(BJ)": -143.7, "r²SCAN-D4": -142.0, "range": "4.9 kJ/mol, 3% of their mean size", "signs": "agree"}, "entropy_at_298_K_J_mol_K": -161.1, "parting": ["Ga–C 4.41 Å, order 0.00", "Al–Cl 2.25 Å, order 0.73"], "forming": ["Ga–Cl 2.40 Å, order 0.47", "Al–C 1.93 Å, order 1.14"], "other_bonds_between_the_two": ["Ga–Cl 2.40 Å, order 0.47"], "charge_on_the_first_reactants_atoms_e": 0.04}, {"what": "an intermediate with both the old and the new bonds", "enthalpy_over_the_free_reactants_at_298_K_kJ_mol": {"ωB97M-V": -98.3, "PW6B95-D3(BJ)": -101.6, "PBE0-D3(BJ)": -105.3, "r²SCAN-D4": -105.1, "range": "7.0 kJ/mol, 7% of their mean size", "signs": "agree"}, "entropy_at_298_K_J_mol_K": -172.3, "parting": ["Ga–C 2.24 Å, order 0.45", "Al–Cl 2.22 Å, order 0.79"], "forming": ["Ga–Cl 2.41 Å, order 0.44", "Al–C 2.05 Å, order 0.75"], "other_bonds_between_the_two": ["Ga–Al 2.79 Å, order 0.13"], "charge_on_the_first_reactants_atoms_e": 0.18}]}], "rates": {"no_saddle": "The methods enter only by the reaction's free energy, so their agreement says nothing of the rate's error.", "°C": [100, 200, 300, 400], "log10_rate_constant_cm3_per_molecule_and_s": {"hard spheres": [-9.6, -9.5, -9.5, -9.4]}, "ωB97M-V_log10_chance_per_collision": [0.0, 0.0, 0.0, 0.0], "ωB97M-V_limited_at_300_°C_by": "the reactants' meeting, so this is only a ceiling, and the need to line up can make the real rate far lower"}, "run_times": ["search over shapes, conformers and spins, with the learned potential OrbMol-v2, 4 runs (4 to 13 atoms): 13 to 24 s each on 4 vCPUs (AMD EPYC, Intel Xeon).", "ωB97X-D3(BJ) relaxations and vibrations, and single points in four functionals, in PySCF, 4 runs (4 to 13 atoms): 68 to 341 s each on 4 vCPUs (AMD EPYC, Intel Xeon).", "search for a reaction's path, with the learned potential OrbMol-v2 (17 atoms): 425 s on 16 vCPUs (AMD EPYC).", "ωB97X-D3(BJ) single points along a path, in PySCF, 2 runs (17 atoms): 440 s each on 8 vCPUs (AMD EPYC).", "ωB97X-D3(BJ) relaxation of a complex, its vibrations, and single points in four functionals, in PySCF, 2 runs (17 atoms): 1,293 to 1,602 s each on 8 vCPUs (AMD EPYC).", "CCSD(T) in a triple-zeta basis, and MP2 in that and a quadruple-zeta one, in PySCF, 3 runs (7 to 13 atoms): 114 to 567 s each on 8 vCPUs (AMD EPYC, Intel Xeon).", "CCSD(T) in a triple-zeta basis, and MP2 in that and a quadruple-zeta one, in PySCF (4 atoms): 81 s on 4 vCPUs (AMD EPYC)."]}